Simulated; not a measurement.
{"formula": "AgB2S4O16", "space_group": "P-1", "property": "magnetic ground state among collinear orders", "method": {"name": "r²SCAN", "program": "dft", "known_error": "On insulators without a U in our tests, it told rightly whether a magnet has a net moment or is an antiferromagnet in 124 of 135, missed measured ordered moments by 0.4 μB on average, and gave an order to 9 of 22 that really have none. Its competing phases and elements may have used one too. Put on one zero, their energies agreed within 0.13 meV per atom in nine of ten, but about one magnetic run in fifty ended in another state."}, "notes": ["The moments are spins alone, and a site's is that within a sphere whose radius is about 0.4 of its atom's shortest bond.", "A label such as O1 counts that element's sites, in the structure's order."], "caution": "Some of these results are doubtful; see the notes after them.", "structure": {"cell": {"a": 5.533, "b": 7.157, "c": 8.347, "alpha": 74.27, "beta": 69.74, "gamma": 85.89}, "sites": [["Ag", "1a", 0, 0, 0], ["B", "2i", 0.1031, 0.2705, 0.4766], ["S", "2i", 0.0865, 0.4361, 0.7351], ["S", "2i", 0.2686, 0.9943, 0.2981], ["O", "2i", 0.0804, 0.0784, 0.2137], ["O", "2i", 0.0769, 0.7063, 0.1082], ["O", "2i", 0.1152, 0.4334, 0.3237], ["O", "2i", 0.1668, 0.7965, 0.429], ["O", "2i", 0.2174, 0.3328, 0.5888], ["O", "2i", 0.2772, 0.5375, 0.7574], ["O", "2i", 0.2793, 0.1198, 0.4172], ["O", "2i", 0.478, 0.0326, 0.8117]], "relaxed_in": "r²SCAN", "starting_structure": "a guess, made by putting other elements into another crystal's structure, and relaxing or resizing it with learned potentials"}, "values": {"magnetic_order": "ferromagnetic", "kind_of_order_is_decided_in_this_method": false, "net_moment_μB_per_formula_unit": 1.0, "magnetisation_T": 0.039, "site_moments_μB": {"Ag": 0.54, "O1": 0.06, "O2": 0.08}, "list_of_orders": [{"order": "spins opposed in all of the Ag–Ag pairs at 5.53 Å, all at 7.16 Å and all at 8.26 Å", "energy_meV_per_magnetic_atom": -0.3}, {"order": "spins opposed in none of the Ag–Ag pairs at 5.53 Å, all at 7.16 Å and none at 8.26 Å", "energy_meV_per_magnetic_atom": -0.3}, {"order": "spins opposed in all of the Ag–Ag pairs at 5.53 Å, all at 7.16 Å and none at 8.26 Å", "energy_meV_per_magnetic_atom": -0.2}, {"order": "spins opposed in none of the Ag–Ag pairs at 5.53 Å, all at 7.16 Å and all at 8.26 Å", "energy_meV_per_magnetic_atom": -0.2}, {"order": "parallel spins", "energy_meV_per_magnetic_atom": 0}]}, "ground_state": {"method": "r²SCAN", "program": "dft", "energy_above_hull_meV_per_atom": 0}, "notes_on_the_results": {"notes": ["By their coarse meshes of k-points, the list's energies can be several meV off.", "The lowest orders that were compared lie within 1 meV per magnetic atom of each other, so in this method the crystal would order only below about 10 K, if at all, unless other pairs of spins couple more strongly.", "The magnetic order is undecided, since the lowest states are too close to rank with confidence. One of them has opposed spins and no net moment, and the values are for another.", "No state is clearly lower than this one, of those found from nine collinear starts. The list's distances and energies, per Ag, are from rougher runs with fewer k-points, on the structure relaxed from parallel spins. With the full k-points, and relaxed only where that promised a gain, the best other state lies 0.3 meV per Ag lower. That is so slight that parallel spins are shown by convention. The gap depends on the order: in r²SCAN and on the same k-points, another state, with opposed spins and no net moment, has a gap that is 0.06 eV wider. The list leaves out further states, from −0.1 up.", "Without a U, the gap in r²SCAN of a compound with moments on an open d shell can be several times too narrow."]}}